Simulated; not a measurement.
{"series": "Ge in place of Nb at the dislocations of Nb", "what_changes": "the dislocation", "about": "These values are gathered from the members' own records, and the series may have further members that aren't given here. A pair of members is compared in the methods that have both. The methods disagree on it if two put it in opposite orders, each by more than any stated margin, and it's otherwise too close to tell if one is within that margin. Signs are counted likewise. A percentage is null where the mean size is within the margin. Agreement between methods doesn't show that they're right.", "quantities": [{"quantity": "the binding energy at the best place found, in eV (positive for attraction)", "methods_and_checks": ["Plane-wave PAW DFT, on periodic arrays of dislocations 1 to 4 nm apart. PBEsol relaxed the structures, or RPBE those of Fe, Co and Ni, and the other methods are single points. This kind of calculation narrowly missed its check against measurements. r²SCAN gave 9 of 13 bindings within a factor of 1.5 (median error 18%), while H in Al, N in Fe, O in Ta and Ag in Al were 36 to 70% too weak. Differences between like cases had 13 of 16 signs right, but a median error of 53%, where 50% was allowed. That covers only the hosts Al, Fe, Ni, Cu, Ag, Ta and W."], "members": [{"member": "1/2⟨111⟩ edge dislocation", "PBEsol": 0.56, "r²SCAN": 0.58, "RPBE": 0.56}, {"member": "1/2⟨111⟩ screw dislocation", "PBEsol": 0.16, "r²SCAN": 0.2, "RPBE": 0.21}, {"member": "1/2⟨111⟩ 71° mixed dislocation", "PBEsol": 0.57, "r²SCAN": 0.62, "RPBE": 0.59}], "agreement": {"margin": 0.03, "all methods": {"on_each_member's_sign": {"agree": 3, "disagree": 0}, "on_each_pair's_order": {"agree": 2, "disagree": 0, "too_close_to_tell": 1}}, "r²SCAN against PBEsol": {"on_each_member's_sign": {"agree": 3, "disagree": 0}, "on_each_pair's_order": {"agree": 2, "disagree": 0, "too_close_to_tell": 1}, "mean_difference": 0.0367, "mean_absolute_difference_as_percent_of_the_mean_size": 8.5, "mean_absolute_difference_in_changes_between_members_as_percent_of_their_mean_size": 7.3}, "RPBE against PBEsol": {"on_each_member's_sign": {"agree": 3, "disagree": 0}, "on_each_pair's_order": {"agree": 2, "disagree": 0, "too_close_to_tell": 1}, "mean_difference": 0.0233, "mean_absolute_difference_as_percent_of_the_mean_size": 5.4, "mean_absolute_difference_in_changes_between_members_as_percent_of_their_mean_size": 12.2}}}]}